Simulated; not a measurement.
{"title": "Diffusion of Cl through NbC, as an interstitial", "series": ["Cl in conducting carbides, between the sites", "Light impurities in NbC, between the sites"], "method": "Plane-wave PAW DFT in VASP 6.6.1, in a neutral periodic cell of the ideal crystal, of fixed size, with no spin–orbit coupling. The supercells have no spin, though PBEsol tested the guest's main structures for a moment. The learned potentials PET-OMat-S 1.0 and PET-MAD-S 1.6 proposed structures and shaped the optimiser's steps, and give none of the values. r²SCAN relaxed them with quicker settings: a coarse 2×2×2 k-mesh, a smearing of 0.2 eV, a cutoff of 400 eV, and softer PAW datasets, some with fewer semicore shells. Those also gave the guest's force constants, by central differences with the host held still. Its final energies are single points at 500 eV, with the recommended or harder datasets, on a 5×5×5 mesh in the coarse mesh's density (Harris's energy), extrapolated from a smearing of 0.1 eV to none. For those each structure was given any symmetry that it had within 0.1 Å, and stretched to those datasets' lattice, which was relaxed at 800 eV. r²SCAN+rVV10, PBEsol and RPBE gave single points at those structures on the coarse mesh, stretched to each one's own lattice (for r²SCAN+rVV10 only to first order, by the pressure), and take r²SCAN's correction for the mesh and its force constants. Each relaxed its own gases and elements.", "search": "Between them the potentials found 34 forms and tried 249 paths. r²SCAN's runs on those that could matter numbered 46 for single points, 5 for relaxations and 1 for searches for saddles. Each new saddle that converged was followed down to its ends. Twenty random cases were searched again, harder and from another seed but with the same potentials. They gave no path that was over 0.02 eV (1%) lower. The guest may push out a host atom that stays near, but the crystal has no other defect. In a real film, grain boundaries are often much faster than the lattice.", "definitions": "A migration barrier is the highest saddle of the lowest path found on which the guest can travel without end in those directions, over its lowest form. Directions are on the conventional cell's three axes. The diffusivity is a lone interstitial's, from harmonic transition-state theory for each hop found, summed over the crystal's network of them. It counts only the guest's own vibrations, and leaves out the host's, tunnelling, recrossing, expansion, melting and changes of phase. The theory fails where a barrier is under a few kT, and an error of 0.1 eV is 0.75 decades at 400 °C. The activation energy and D₀ are those of the tangent to ln D against 1/kT. The permeability is the interstitials' steady flux times a film's thickness, with 1 bar of each named gas on one side and no guest on the other. It assumes a dilute solution, surfaces in equilibrium with the gases, and that no compound of the guest forms, so under a reactive gas it's only a coefficient, to be scaled down to the guest's real activity. A relaxation volume is the defect's swelling of the crystal at a fixed shape: the rise in the cell's pressure times its volume, over the bulk modulus for an even scaling of the perfect crystal. A free crystal's can differ much where the crystal is anisotropic or its atoms shift under pressure, and a small one even in sign. The strain energy is roughly what the even swelling would release, and hasn't been taken off.", "known_errors": "We found no sound measurement for this sort of guest and host, so these values are unchecked. In tests, a still finer mesh moved barriers by up to 0.04 eV (3%) in eight cases, harder datasets at 600 eV by up to 0.01 eV (1%) in six, and a self-consistent density by as much in five. The fine mesh's own correction can be 0.2 eV (about 10%), so the path that the coarse one chose may not be quite the lowest. The cell's size wasn't tested. Relaxation volumes come from the coarse mesh, and were up to 12% off for five interstitials, and probably about 20% for copper's vacancy, though one doubtful test gave 50%. A hop that seemed to lie well under the highest had only one single point, which can miss its top.", "doubts": ["Some of these results are doubtful; see the notes after them."], "host": {"name": "NbC", "structure": "rock salt", "space_group": "Fm-3m (225)", "r²SCAN lattice constants, Å": [4.479, 4.479, 4.479], "r²SCAN bulk modulus, under a uniform stretch with no relaxation, GPa": 312, "supercell": "128 sites, about 13 Å or more from their images", "formation energy, eV per atom": {"r²SCAN": -0.69, "r²SCAN+rVV10": -0.7, "PBEsol": -0.64, "RPBE": -0.61}, "r²SCAN mean Bader charges, e": {"Nb": 1.81, "C": -1.81}}, "traps": "In r²SCAN, the C vacancy binds this guest by 4.94 eV. In r²SCAN, the Nb vacancy binds this guest by 5.06 eV. That vacancy isn't a plain one: with the guest a host atom leaves its site. With vacancies in equilibrium, r²SCAN has at most about 10^-34 of the guests as interstitials at 400 °C. So a measured diffusivity would be that much lower, unless the guest moves faster with vacancies, which wasn't calculated. Such traps lower the effective diffusivity, but not the steady permeation by interstitials.", "values": {"migration barrier in all three dimensions, eV": {"static": {"r²SCAN": 4.18, "r²SCAN+rVV10": 4.17, "PBEsol": 4.06, "RPBE": 3.96}, "with zero-point energies": {"r²SCAN": 4.18, "r²SCAN+rVV10": 4.17, "PBEsol": 4.06, "RPBE": 3.96}}, "agreement": "r²SCAN, r²SCAN+rVV10, PBEsol and RPBE put the lowest static barrier from 3.96 to 4.18 eV, a spread of 5% of r²SCAN's value.", "diffusivity": {"log₁₀ D, with D in m²/s": {"100 °C": {"r²SCAN": -64.4, "r²SCAN+rVV10": -64.2, "PBEsol": -62.7, "RPBE": -61.3}, "400 °C": {"r²SCAN": -39.3, "r²SCAN+rVV10": -39.2, "PBEsol": -38.3, "RPBE": -37.5}, "800 °C": {"r²SCAN": -27.7, "r²SCAN+rVV10": -27.6, "PBEsol": -27.0, "RPBE": -26.5}}, "activation energy at 400 °C, eV": {"r²SCAN": 4.16, "r²SCAN+rVV10": 4.15, "PBEsol": 4.05, "RPBE": 3.94}, "log₁₀ D₀ at 400 °C, with D₀ in m²/s": {"r²SCAN": -8.2, "r²SCAN+rVV10": -8.1, "PBEsol": -7.9, "RPBE": -8.0}}, "log₁₀ of the permeability, in atoms m⁻¹ s⁻¹": {"under Cl₂": {"100 °C": {"r²SCAN": -129.1, "r²SCAN+rVV10": -127.5, "PBEsol": -127.4, "RPBE": -130.8}, "400 °C": {"r²SCAN": -63.8, "r²SCAN+rVV10": -62.9, "PBEsol": -62.8, "RPBE": -64.7}, "800 °C": {"r²SCAN": -33.4, "r²SCAN+rVV10": -32.9, "PBEsol": -32.8, "RPBE": -34.0}}, "under HCl and H₂": {"100 °C": {"r²SCAN": -142.4, "r²SCAN+rVV10": -140.7, "PBEsol": -140.2, "RPBE": -143.2}, "400 °C": {"r²SCAN": -71.3, "r²SCAN+rVV10": -70.4, "PBEsol": -70.1, "RPBE": -71.8}, "800 °C": {"r²SCAN": -38.3, "r²SCAN+rVV10": -37.7, "PBEsol": -37.5, "RPBE": -38.6}}}}, "the lowest form, in r²SCAN": {"form": "The guest is on a site of C, 0.22 Å from its centre. An atom of C (2.5 Å from the guest) lies off the sites, or shares one.", "guest's nearest atoms' distances, Å": {"Nb": [2.45, 2.45, 2.46, 2.6, 2.6, 2.69], "C": [2.52, 3.0, 3.02, 3.02, 3.15, 3.15]}, "guest's Bader charge, e": -0.83, "guest's Bader volume, Å³": 14.9, "quanta of the guest's vibrations, meV": [37, 38, 41], "relaxation volume, Å³": 20.7, "strain energy of the fixed cell, eV": 0.28, "atoms around the guest (x y z from it, Å)": "Nb -0.14 -0.11 2.44; Nb 2.44 -0.11 -0.14; Nb -0.14 2.45 -0.14; C -1.26 -1.79 -1.26; Nb -2.59 -0.08 -0.25; Nb -0.25 -0.08 -2.59; Nb 0.08 -2.69 0.08; C 2.12 -0.10 2.12; C -0.13 2.15 2.12; C 2.12 2.15 -0.13; C 2.09 -0.12 -2.36; C -2.36 -0.12 2.09; C -2.37 2.14 -0.14; C -0.14 2.14 -2.37; C 2.20 -2.37 -0.10; C -0.10 -2.37 2.20; C -0.29 -2.36 -2.21; C -2.21 -2.36 -0.29"}, "the highest saddle for travel in all three dimensions, in r²SCAN": {"on a hop in which": "the guest moves 1.55 Å and an atom of C moves 1.05 Å", "form": "The guest lies 1.53 Å from the nearest site, which is one of C.", "guest's nearest atoms' distances, Å": {"C": [1.89, 2.35, 2.35, 2.35], "Nb": [2.26, 2.26, 2.26]}, "guest's Bader charge, e": -0.57, "guest's Bader volume, Å³": 11.5, "quanta of the guest's vibrations across the path, meV": [57, 57], "relaxation volume, Å³": 22.7, "strain energy of the fixed cell, eV": 0.34, "atoms around the guest (x y z from it, Å)": "C 1.09 -1.09 1.09; Nb -1.68 -1.07 1.07; Nb 1.07 -1.07 -1.68; Nb 1.07 1.68 1.07; C -1.51 -0.98 -1.51; C -1.51 1.51 0.98; C 0.98 1.51 -1.51; Nb -1.45 1.45 -1.45; Nb 0.93 -3.20 0.93; Nb 0.93 -0.93 3.20; Nb 3.20 -0.93 0.93"}, "path": {"about": "These hops can be repeated without end, with any steps between forms that differ by under 0.35 Å, which are taken to have no barrier and aren't listed. Energies here are r²SCAN's with the quicker settings, which can be 0.1 eV or more off, over form A, which is the lowest. A form with no energy wasn't fully relaxed in DFT, and its shape may be a learned potential's. A is in none of these hops, so the barrier includes their forms' height over it, and reaching them from A may cost more.", "forms": {"A": {"energy, eV": 0.0, "form": "The guest is on a site of C, 0.22 Å from its centre. An atom of C (2.5 Å from the guest) lies off the sites, or shares one.", "guest's nearest atoms' distances, Å": {"Nb": [2.45, 2.45, 2.46, 2.6, 2.6, 2.69], "C": [2.52, 3.0, 3.02, 3.02, 3.15, 3.15]}}, "B": {"energy, eV": -0.03, "form": "The guest is on a site of C, 0.1 Å from its centre. An atom of C (3.0 Å from the guest) lies off the sites, or shares one.", "guest's nearest atoms' distances, Å": {"Nb": [2.52, 2.52, 2.54, 2.56, 2.56, 2.59], "C": [2.94, 2.94, 3.03, 3.16, 3.16, 3.2, 3.22, 3.22, 3.23, 3.23, 3.23, 3.27, 3.27]}}, "C": {"energy, eV": null, "form": "The guest is on a site of C, 0.14 Å from its centre. Site with no atom of its own within 0.7 Å: C (3.3 Å from the guest). An atom of C (2.5 Å from the guest) lies off the sites, or shares one. An atom of C (3.8 Å from the guest) lies off the sites, or shares one.", "guest's nearest atoms' distances, Å": {"C": [2.45, 3.05, 3.1, 3.1, 3.1, 3.11], "Nb": [2.47, 2.48, 2.53, 2.53, 2.66, 2.67]}}, "D": {"energy, eV": null, "form": "The guest is on a site of C, 0.28 Å from its centre. An atom of C (2.5 Å from the guest) lies off the sites, or shares one.", "guest's nearest atoms' distances, Å": {"Nb": [2.42, 2.43, 2.45, 2.57, 2.7, 2.7], "C": [2.47, 2.94, 2.98, 2.98, 3.1, 3.1]}}, "E": {"energy, eV": null, "form": "The guest is on a site of C, 0.4 Å from its centre. An atom of C (1.7 Å from the guest) lies off the sites, or shares one.", "guest's nearest atoms' distances, Å": {"C": [1.73]}}, "F": {"energy, eV": null, "form": "The guest lies 1.95 Å from the nearest site, which is one of Nb.", "guest's nearest atoms' distances, Å": {"C": [2.22, 2.22, 2.23, 2.23], "Nb": [2.29, 2.29, 2.29, 2.29]}}}, "hops": [{"from": "B", "to": "C", "top, eV": null, "note": "No saddle was shown to join these forms. The path is a learned potential's or a straight one, which DFT checked only by single points."}, {"from": "C", "to": "D", "top, eV": null, "note": "No saddle was shown to join these forms. The path is a learned potential's or a straight one, which DFT checked only by single points."}, {"from": "D", "to": "E", "top, eV": null, "note": "No saddle was shown to join these forms. The path is a learned potential's or a straight one, which DFT checked only by single points."}, {"from": "E", "to": "F", "in which": "the guest moves 1.55 Å and an atom of C moves 1.05 Å", "top, eV": 4.29}, {"from": "F", "to": "E", "in which": "the guest moves 1.55 Å and an atom of C moves 1.05 Å", "top, eV": 4.29}, {"from": "E", "to": "D", "top, eV": null, "note": "No saddle was shown to join these forms. The path is a learned potential's or a straight one, which DFT checked only by single points."}, {"from": "D", "to": "C", "top, eV": null, "note": "No saddle was shown to join these forms. The path is a learned potential's or a straight one, which DFT checked only by single points."}, {"from": "C", "to": "B", "top, eV": null, "note": "No saddle was shown to join these forms. The path is a learned potential's or a straight one, which DFT checked only by single points."}]}, "notes_on_the_results": {"doubts": ["The fixed cell holds 0.28 eV of strain with the lowest interstitial, and in a larger one its energy would probably be lower by half of that or more.", "The fixed cell holds 0.34 eV of strain with the highest saddle, and in a larger one its energy would probably be lower by half of that or more.", "So high a barrier has many rival paths, and may be too high."]}, "run_times": ["a perfect crystal, relaxed in r²SCAN in VASP, 4 runs (1 to 2 atoms): 56 to 140 s each on 32 vCPUs (AMD EPYC, Intel Xeon).", "a perfect crystal, relaxed in PBEsol in VASP, 3 runs (1 to 2 atoms): 43 to 53 s each on 32 vCPUs (AMD EPYC, Intel Xeon).", "a perfect crystal, relaxed in RPBE in VASP, 3 runs (1 to 2 atoms): 35 to 64 s each on 32 vCPUs (AMD EPYC, Intel Xeon).", "a perfect crystal, relaxed in r²SCAN+rVV10 in VASP, 3 runs (1 to 2 atoms): 68 to 127 s each on 32 vCPUs (AMD EPYC).", "a reference gas, relaxed in r²SCAN in VASP, with its vibrations, 3 runs (2 atoms): 197 to 272 s each on 16 vCPUs (AMD EPYC).", "a reference gas, relaxed in PBEsol in VASP, with its vibrations, 3 runs (2 atoms): 118 to 195 s each on 16 vCPUs (AMD EPYC).", "a reference gas, relaxed in RPBE in VASP, with its vibrations, 3 runs (2 atoms): 90 to 118 s each on 16 vCPUs (AMD EPYC).", "a reference gas, relaxed in r²SCAN+rVV10 in VASP, with its vibrations, 3 runs (2 atoms): 550 to 918 s each on 16 vCPUs (AMD EPYC).", "single points in r²SCAN and r²SCAN+rVV10 in VASP, with Bader charges by critic2, and r²SCAN's levels on the fine mesh, 5 runs (128 to 129 atoms): 3,920 to 12,862 s each on 32 vCPUs (AMD EPYC).", "a PBEsol single point in VASP, on the coarse mesh, 5 runs (128 to 129 atoms): 793 to 1,488 s each on 16 vCPUs (AMD EPYC, Intel Xeon).", "a RPBE single point in VASP, on the coarse mesh, 5 runs (128 to 129 atoms): 966 to 1,701 s each on 16 vCPUs (AMD EPYC, Intel Xeon).", "a search for forms and paths with the learned potential PET-OMat-S 1.0, which only proposes structures (129 atoms): 2,802 s on 8 vCPUs (AMD EPYC).", "a search for forms and paths with the learned potential PET-MAD-S 1.6, which only proposes structures (129 atoms): 9,663 s on 8 vCPUs (AMD EPYC).", "the choice of the next runs, with any further paths from the learned potential PET-OMat-S 1.0, 7 runs: 10 to 563 s each on 4 vCPUs (AMD EPYC, Intel Xeon).", "a r²SCAN single point in VASP, to screen a proposed structure, 46 runs (129 atoms): 600 to 1,718 s each on 16 vCPUs (AMD EPYC, Intel Xeon).", "a r²SCAN relaxation in VASP, with the guest's force constants, 5 runs (129 atoms): 3,448 to 5,408 s each on 32 vCPUs (AMD EPYC).", "a r²SCAN search for a saddle in VASP, with the guest's force constants and a descent to its ends (129 atoms): 5,915 s on 32 vCPUs (AMD EPYC).", "PBEsol single points in VASP, with and without spin, 2 runs (129 atoms): 2,024 to 2,416 s each on 16 vCPUs (AMD EPYC, Intel Xeon)."]}